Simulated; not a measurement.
{"material": "F-43m InAs(100) on Pa-3 PtAs₂(100)", "family": "junctions of semiconductors and insulators", "design": {"substrate": "PtAs2", "film": "InAs", "fit": 1}, "method": "One abrupt interface between two stoichiometric slabs in vacuum, at 0 K, with the film strained to the substrate. Indices are on the axes of each space group's standard setting. Each crystal was relaxed beforehand in r²SCAN+rVV10 in VASP. The learned potential PET-MAD ranked its faces and endings, and with D3 chose the arrangement, and but for magnetic metals and some other magnets set the film's thinning and inner displacements and each slab's far face, which DFT holds as they are. r²SCAN+rVV10 in our DFT code (PAW, 480 eV, dipole correction) relaxed up to 6 Å on each side of the interface, and the same atoms of each slab alone, for up to three pairs of endings. The values are those of the pair with the highest work of separation less the cost of its two cuts, which is the potential's less what the bare slabs gain in DFT. Band edges are those of the unstrained bulk crystals in HSE06, plus any spin–orbit shift, lined up by the atoms' potentials in each slab's middle, and followed to the interface along any field there. The spin–orbit shifts of InAs are HSE06's own, on that build. They're how far the whole zone's edges move, against the mean potential, when the coupling is turned on. The spin–orbit shifts of PtAs₂ are from r²SCAN in VASP.", "check_against_measurements": {"summary": "The valence offsets were compared with published measurements on 103 pairs, whatever face was measured, and the conduction offsets on 40, many of them derived from measured gaps. They were 0.91 and 0.93 eV off (root mean square). Half of the valence offsets were within 0.38 eV, but 19 missed by over 1 eV, and the worst by 3.9 eV. Sorted afterwards, those with a face that is said to be made neutral by a partly filled plane, or with a warning of a field, did no better than predicting no change, and those with a gap of over 6 eV were about 1.2 eV off. The work and the dipole are unchecked. About a fifth of the library was added after this comparison: most of its magnets, ordered alloys and semimetals, every crystal of over 24 atoms, and those with Pr, Nd or a noble gas.", "properties": {"valence offset": {"bar": "missed, with a mean error in a change of 0.92 eV, against a bar of 0.35 and 1.76 for predicting no change", "least_change_taken_as_resolved": "0.95 eV"}, "conduction offset": {"bar": "missed, with a mean error in a change of 0.70 eV, against a bar of 0.35 and 1.42 for predicting no change", "least_change_taken_as_resolved": "0.95 eV"}}}, "known_limit": "Our DFT code often warns that a k-mesh, which is shifted off Γ, lacks the crystal's symmetry. For 107 bulk crystals with that warning, the HSE06 gaps were within 0.1 eV of VASP's. Its effect on the slabs is untested.", "warnings": ["Nothing tests how far the two crystals would react in time, or whether this interface could be grown. Other faces, endings or oxygen contents can give very different values."], "caution": "Some of these results are doubtful; see the notes after them.", "substrate": {"formula": "PtAs2", "space_group": "Pa-3", "lattice_lengths_A": [5.996, 5.996, 5.996], "face": "(100)", "cells_in_the_ending": 1, "outer_planes_before_relaxing": "As₂, Pt₂ at 0.7 Å, As₂ at 1.4 Å, As₂ at 3.0 Å", "on_the_relaxed_bare_face": "each element's outermost atom lies at a depth of 0.0 Å for As and 0.8 Å for Pt", "hse06_gap_eV": 0.64, "r2scan_rvv10_gap_without_spin_orbit_coupling_eV": 0.44, "spin_orbit_coupling_included": true, "bare_ionisation_energy_eV": 5.56, "bare_electron_affinity_eV": 4.92}, "film": {"formula": "InAs", "space_group": "F-43m", "lattice_lengths_A": [6.088, 6.088, 6.088], "face": "(100)", "cells_in_the_ending": 2, "outer_planes_before_relaxing": "As, In₂ at 1.5 Å", "on_the_relaxed_bare_face": "each element's outermost atom lies at a depth of 0.0 Å for As and 1.9 Å for In", "note": "The lattice lengths are the unstrained crystal's, and the bare levels the strained film's.", "hse06_gap_eV": 0.27, "r2scan_rvv10_gap_without_spin_orbit_coupling_eV": 0.12, "spin_orbit_coupling_included": true, "bare_ionisation_energy_eV": null, "bare_electron_affinity_eV": null}, "fit": "2 cells of InAs(100) on 1 of PtAs₂(100), with [001] along [010], in 35.9 Å² and 80 atoms; the film is strained by −1.5% and −1.5% in the plane and +1.9% along its normal", "values": {"valence_offset_eV": -0.14, "conduction_offset_eV": -0.5, "work_of_separation_J_per_m2": null, "shortest_distance_across_A": 2.39, "interface_dipole_eV": null, "alignment": "between types I and II, as the two valence edges are nearly level"}, "standard_errors": {"work_of_separation_J_per_m2": null, "valence_offset_eV": 0.26, "conduction_offset_eV": 0.26, "interface_dipole_eV": null, "shortest_distance_across_A": 0.04}, "definitions": {"valence_offset_eV": "The film's valence edge less the substrate's.", "conduction_offset_eV": "The film's conduction edge less the substrate's.", "work_of_separation_J_per_m2": "The energy to part the interface into two relaxed slabs, with the film still strained.", "shortest_distance_across_A": "The shortest distance between an atom of the substrate and one of the film.", "interface_dipole_eV": "How far joining raises the film's levels against the substrate's, from where a common vacuum level puts them.", "standard_errors": "Rough allowances for tied endings, a field in a slab, charge in r²SCAN's bands or a semimetal's gap on the k-mesh. They aren't statistical, and leave out the method's own error."}, "search": ["PtAs₂ ends, before relaxing and in one cell of its face, in As₂, Pt₂ at 0.7 Å, As₂ at 1.4 Å, As₂ at 3.0 Å", "InAs(100) is made neutral by a partly filled outer plane, and ends, before relaxing and in 2 cells of its face, in As, In₂ at 1.5 Å"], "other_endings": null, "bonding": "shortest distance across 2.39 Å (As–As, the film's atom first); contacts within 1.17 times their covalent radii and 0.7 Å of both atoms' shortest: As–As 2.8 per nm² at 2.39 Å, As–Pt 2.8 per nm² at 2.53 Å, In–Pt 2.8 per nm² at 2.73 Å, In–As 2.8 per nm² at 2.74 Å", "structure": {"cell_A": [[5.996, 0.0, 0.0], [0.0, 5.996, 0.0], [0.0, 0.0, 61.44]], "symbols": "As As Pt Pt As As As As Pt Pt As As As As Pt Pt As As As As Pt Pt As As As As Pt Pt As As As As Pt Pt As As As As Pt Pt As As As As Pt Pt As As As In In As As In In As As In In As As In In As As In In As As In In As As In In As As In In As", "substrate_atoms": 48, "positions_from_the_learned_potential_A": [[3.76, 3.82, 6.63], [5.23, 0.82, 6.63], [5.93, 3.02, 7.41], [3.06, 0.02, 7.41], [2.29, 2.33, 7.87], [0.7, 5.33, 7.87], [3.7, 5.29, 9.63], [5.29, 2.29, 9.62], [0.01, 5.99, 10.27], [2.99, 2.99, 10.27], [2.29, 0.71, 10.96], [0.71, 3.7, 10.96], [3.7, 3.7, 12.57], [5.3, 0.7, 12.57], [0.0, 3.0, 13.27], [3.0, 0.0, 13.27], [2.3, 2.3, 13.97], [0.7, 5.3, 13.97], [3.7, 5.3, 15.57], [5.3, 2.3, 15.57], [0.0, 0.0, 16.27], [3.0, 3.0, 16.27], [2.3, 0.7, 16.97], [0.7, 3.7, 16.97], [3.7, 3.7, 18.57], [5.3, 0.7, 18.57], [0.0, 3.0, 19.27], [3.0, 0.0, 19.27], [2.3, 2.3, 19.96], [0.7, 5.3, 19.96], [3.7, 5.3, 21.57], [5.3, 2.3, 21.57], [0.0, 0.0, 22.26], [3.0, 3.0, 22.26], [2.3, 0.7, 22.96], [0.7, 3.7, 22.96], [3.7, 3.7, 24.58], [5.29, 0.71, 24.54], [5.99, 3.0, 25.27], [3.0, 5.99, 25.27], [2.31, 2.3, 25.96], [0.7, 5.32, 25.88], [3.7, 5.26, 27.61], [5.29, 2.25, 27.6], [0.01, 5.95, 28.13], [3.03, 2.95, 28.3], [2.26, 0.71, 28.95], [0.77, 3.71, 28.84], [2.78, 1.82, 54.81], [1.63, 2.98, 52.88], [3.94, 0.67, 52.88], [2.79, 4.83, 51.4], [5.78, 1.83, 51.39], [1.27, 0.31, 49.82], [4.3, 3.34, 49.82], [2.79, 1.82, 48.28], [5.79, 4.82, 48.28], [1.29, 3.32, 46.73], [4.29, 0.32, 46.73], [2.79, 4.82, 45.18], [5.79, 1.82, 45.18], [1.29, 0.32, 43.62], [4.29, 3.32, 43.62], [2.79, 1.82, 42.07], [5.79, 4.82, 42.07], [1.29, 3.32, 40.52], [4.29, 0.32, 40.52], [2.79, 4.82, 38.97], [5.79, 1.82, 38.97], [1.29, 0.32, 37.42], [4.29, 3.32, 37.42], [2.79, 1.82, 35.87], [5.79, 4.82, 35.87], [1.22, 3.3, 34.34], [4.39, 0.39, 34.32], [2.96, 4.64, 32.94], [5.73, 1.92, 32.62], [1.63, 0.37, 31.59], [3.87, 3.13, 30.92], [5.65, 5.04, 30.47]], "relaxed_positions_A": [[3.76, 3.82, 6.63], [5.23, 0.82, 6.63], [5.93, 3.02, 7.41], [3.06, 0.02, 7.41], [2.29, 2.33, 7.87], [0.7, 5.33, 7.87], [3.7, 5.29, 9.63], [5.29, 2.29, 9.62], [0.01, 5.99, 10.27], [2.99, 2.99, 10.27], [2.29, 0.71, 10.96], [0.71, 3.7, 10.96], [3.7, 3.7, 12.57], [5.3, 0.7, 12.57], [0.0, 3.0, 13.27], [3.0, 0.0, 13.27], [2.3, 2.3, 13.97], [0.7, 5.3, 13.97], [3.7, 5.3, 15.57], [5.3, 2.3, 15.57], [0.0, 0.0, 16.27], [3.0, 3.0, 16.27], [2.3, 0.7, 16.97], [0.7, 3.7, 16.97], [3.7, 3.7, 18.57], [5.3, 0.7, 18.57], [0.0, 3.0, 19.27], [3.0, 0.0, 19.27], [2.3, 2.3, 19.96], [0.7, 5.3, 19.96], [3.7, 5.3, 21.57], [5.3, 2.3, 21.57], [0.0, 0.0, 22.26], [3.0, 3.0, 22.26], [2.3, 0.7, 22.96], [0.7, 3.7, 22.96], [3.7, 3.7, 24.57], [5.28, 0.71, 24.55], [5.99, 2.99, 25.26], [2.99, 5.99, 25.27], [2.3, 2.3, 25.95], [0.7, 5.3, 25.89], [3.69, 5.29, 27.61], [5.27, 2.28, 27.61], [0.01, 5.98, 28.13], [3.02, 2.97, 28.29], [2.25, 0.73, 28.97], [0.77, 3.75, 28.84], [2.82, 1.84, 54.83], [1.68, 2.99, 52.9], [3.99, 0.69, 52.9], [2.83, 4.84, 51.42], [5.83, 1.84, 51.42], [1.31, 0.33, 49.84], [4.34, 3.36, 49.84], [2.83, 1.84, 48.3], [5.83, 4.84, 48.3], [1.33, 3.34, 46.75], [4.33, 0.34, 46.75], [2.83, 4.84, 45.2], [5.83, 1.84, 45.2], [1.33, 0.34, 43.65], [4.33, 3.34, 43.65], [2.83, 1.84, 42.09], [5.83, 4.84, 42.09], [1.33, 3.34, 40.54], [4.33, 0.34, 40.54], [2.83, 4.84, 38.99], [5.83, 1.84, 38.99], [1.33, 0.34, 37.44], [4.33, 3.34, 37.44], [2.83, 1.84, 35.89], [5.83, 4.84, 35.89], [1.26, 3.33, 34.35], [4.45, 0.41, 34.32], [3.02, 4.66, 32.96], [5.77, 1.97, 32.63], [1.61, 0.33, 31.6], [3.88, 3.17, 30.88], [5.63, 5.09, 30.47]], "largest_force_eV_per_A": 0.016}, "notes_on_the_results": {"warnings": ["Alone, the slab of PtAs₂ has states deep in its gap, as a face that isn't fully reconstructed does. Its bare levels, the dipole and the work may therefore be far from a real surface's, and so may the line-up where the crystals hardly bond.", "The slab of InAs carries a field, by which its levels are put 0.13 eV higher at the interface than in its middle. The values are less sure for that.", "InAs's bare levels, and so the dipole, are those of its partly filled plane, and may be far from a real surface's. So may the line-up, where the crystals hardly bond.", "In r²SCAN's narrower gaps the two crystals' bands overlap, so charge that passes between them may make the offsets too small.", "The comparison with measurements had no search of the whole zone, and took every spin–orbit shift from r²SCAN, so it doesn't test how the edges of PtAs₂ and InAs are found here.", "Another pair of endings ties with the first, in this ranking or in the potential's alone, so its values could have come first."], "why_null": "Values of bare_ionisation_energy_eV, bare_electron_affinity_eV, work_of_separation_J_per_m2, interface_dipole_eV and other_endings that aren't known to be sound are left out."}, "run_times": ["structure search with the learned potential PET-MAD and D3 (80 atoms): 244 s on 16 vCPUs (AMD EPYC).", "r²SCAN+rVV10 potentials and edges of a bulk crystal in our DFT code, 2 runs (2 to 12 atoms): 4 to 6 s each on 16 vCPUs (AMD EPYC).", "HSE06 band edges of a bulk crystal in our DFT code, 2 runs (2 to 12 atoms): 6 to 10 s each on 16 vCPUs (AMD EPYC).", "r²SCAN+rVV10 relaxation of a slab in our DFT code, 5 runs (32 to 80 atoms): 87 to 771 s each on 16 vCPUs (Intel Xeon).", "r²SCAN+rVV10 single point of a slab in our DFT code, 5 runs (32 to 80 atoms): 31 to 298 s each on 16 vCPUs (Intel Xeon).", "HSE06 band edges of PtAs₂, at listed points and over the zone, in our DFT code (12 atoms): 17 s on 16 vCPUs (AMD EPYC).", "HSE06 band edges of InAs, at listed points and over the zone, in our DFT code (2 atoms): 9 s on 16 vCPUs (AMD EPYC).", "HSE06 band edges of InAs over the zone, without and with spin–orbit coupling, each started from r²SCAN, in our DFT code (2 atoms): 99 s on 16 vCPUs (Intel Xeon)."]}